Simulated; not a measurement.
{"subject": "Diffusion of the Mo interstitial along the coincidence interface of tetragonal MoSi2(110) with two sheets of graphene", "series": ["Interstitials diffusing along the coincidence interface of tetragonal MoSi2(110) with two sheets of graphene, in which the moving element changes", "Diffusion of the Mo interstitial along interfaces of MoSi2 (C11b), in which the liner or cap changes"], "method": "Plane-wave PAW r²SCAN+rVV10, at a cutoff of 450 eV, with no spin–orbit coupling, zero-point energy, tunnelling or entropy. The periodic cell has 124 sites and one defect, 9.0 Å from its images. Its size is fixed, as are the atoms at its second interface, 14.6 Å away through the MoSi2 and 6.7 Å on the other side. The sheets were kept from sliding as a whole. The perfect crystal's cell has 81 sites, and meshes that are about as dense. The perfect crystal's lowest form was also relaxed in r²SCAN in a cell of 432 sites. That changes its lowest energy by -0.38 eV in r²SCAN, -0.33 eV in RPBE and -0.33 eV in rev-vdW-DF2, and the segregation energies count from there. r²SCAN+rVV10 takes r²SCAN's change. RPBE+D4 takes RPBE's change. The perfect crystal's barriers are still the smaller cell's. A learned potential proposed the defect's forms and the hops between them, some of several atoms at once, from 4.5 Å into the MoSi2, where heights are negative, to 1.0 Å beyond the interface. An optimiser of ours then relaxed on r²SCAN+rVV10's forces the forms that might be lowest, and the forms and saddles of the lowest routes, aiming at 0.03 eV/Å, on 6 k-points and with a Gaussian smearing of 0.25 eV. Those runs had no spin. Hops in which atoms pass from site to site in a ring round the cell, or that take an antisite about half its width from the rest of the defect, were left out. Each relaxed hop was traced from end to end, in steps that move no atom by more than about 1 Å, so a short one may have no points but its ends and its top. No frequencies were calculated. Each energy is a single point on 36 k-points, with a search for lower electronic states, extrapolated from a smearing of 0.15 eV. There the program solves a few k-points and interpolates to the rest, and the search's trials take a coarser mesh. The other methods are such single points on r²SCAN+rVV10's deciding structures, on 36 k-points, scaled to their own volume of MoSi2: rev-vdW-DF2 (390 eV, lengths × 1.0065) and RPBE+D4 (390 eV, lengths × 0.9919). Lengths, charges and moments are r²SCAN+rVV10's. A route is a chain of hops that carries the defect on without end, at least partly along the named direction, and its migration barrier is its highest point over that defect's lowest form. Forms with Mo on the other element's site, beside an extra atom of that, were sought too, and a barrier counts from one if it's lowest. Hops to them weren't sought systematically, though any that turned up count, and that atom wasn't followed away. The clean interface has the crystal's composition, and a strongly bound defect may mean that a real one doesn't. Each migration barrier counts from the lowest state in its own cell, so where the interface binds the mover it can have a higher one than the crystal and still carry more.", "known_errors": "In random cases without a gap, a second search, twice as hard and on another potential, changed the easiest direction's value by 0.03 eV on average (2% of the mean value), and by over 0.1 eV in 4 of 32, and the other direction's by 0.02 eV on average (1% of the mean value), and by over 0.1 eV in 3 of 32. In tests, mostly of metals' grain boundaries, a new search in a cell of about twice the area changed the easiest direction's value by 0.15 eV on average (8% of the mean value), and by over 0.1 eV in 7 of 12, and the other direction's by 0.13 eV on average (6% of the mean value), and by over 0.1 eV in 3 of 11. One ordered boundary or interface at 0 K isn't a real one, which is more disordered and has many routes. In MoSi2 and WSi2 a defect's energy can converge slowly with the cell's size. So a weak binding's sign may differ at a lower coverage. ", "lab_check": "This sort missed its lab check, of activation energies along wires' interfaces. Differences between liners or caps were off by 0.39 eV, or 128% of their measured size. Real liners and caps are often amorphous, and ours are crystals.", "clean_interface": {"method": "r²SCAN+rVV10", "surface_cells_of_wire_and_partner": [4, 13], "angle_between_their_shortest_lattice_vectors_deg": 13.9, "wire_strain_percent": 0, "partner_principal_strains_percent": [2.1, 1.8], "wire_thickness_A": 14.6, "partner_thickness_A": 6.7, "wire_atoms_in_a_full_layer": 12, "wire_atoms_added_at_the_interface": 0, "wires_outer_layers": [{"atoms": 12, "spacing_from_the_partners_first_layer_A": 3.38}], "pairs_across_the_interface": {"Mo-C": {"shortest_A": 3.4}, "Si-C": {"shortest_A": 3.37}}, "work_of_separation_J_m2": 0.48, "work_of_parting_one_layer_within_the_wire_J_m2": 4.67, "found_by": "learned potentials' searches over translations and the number of the wire's formula units, with the lowest forms relaxed in r²SCAN+rVV10. The orientation and termination were chosen, and the interface was kept sharp."}, "doubts": ["Some of these results are doubtful; see the notes after them."], "in_the_perfect_crystal": [{"defect": "the Mo interstitial", "searched": {"PET-MAD": {"starts": 139, "forms": 4, "paths": 670}, "r²SCAN+rVV10": {"forms": 5, "paths": 4, "further_tops_looked_at": 7}}, "forms": [{"form": "A", "atoms_between_sites": ["Mo", "Si"], "Mo_atom_farthest_off_a_site": {"neighbours_A": {"Si": [2.34, 2.35, 2.35, 2.38, 2.75], "Mo": [2.48, 2.48, 2.82]}, "next_atom_beyond_those_A": 3.29, "Voronoi_volume_A3": 13.0, "from_the_nearest_Mo_site_A": 2.22}, "host_atoms_well_off_their_sites": 2, "over_the_lowest_form_eV": {"r²SCAN+rVV10": 0.0}}, {"form": "B", "antisites": ["Mo on Si"], "atoms_between_sites": ["Si", "Si"], "Mo_atom_farthest_off_a_site": {"neighbours_A": {"Si": [2.49, 2.55, 2.76, 2.76, 2.88, 2.88, 2.99], "Mo": [2.6, 2.6, 2.76, 2.76, 2.96]}, "next_atom_beyond_those_A": 3.24, "Voronoi_volume_A3": 14.6, "from_the_nearest_Mo_site_A": 2.33}, "host_atoms_well_off_their_sites": 2, "over_the_lowest_form_eV": {"r²SCAN+rVV10": 0.94}}, {"form": "C", "antisites": ["Mo on Si"], "atoms_between_sites": ["Si"], "Mo_atom_farthest_off_a_site": {"neighbours_A": {"Si": [2.57, 2.59, 2.62, 2.62, 2.63, 2.63, 2.69, 3.2, 3.22], "Mo": [2.57, 2.74, 2.74, 2.75, 2.75]}, "next_atom_beyond_those_A": 4.05, "Voronoi_volume_A3": 13.3, "from_the_nearest_Mo_site_A": 2.49, "moment_muB": 0.64}, "host_atoms_well_off_their_sites": 2, "over_the_lowest_form_eV": {"r²SCAN+rVV10": 0.96}}, {"form": "D", "antisites": ["Mo on Si"], "atoms_between_sites": ["Si", "Si"], "Mo_atom_farthest_off_a_site": {"neighbours_A": {"Si": [2.39, 2.42, 2.57, 2.67, 2.72, 2.8, 2.83], "Mo": [2.42, 2.68, 2.69, 2.87, 3.02]}, "next_atom_beyond_those_A": 3.56, "Voronoi_volume_A3": 13.1, "from_the_nearest_Mo_site_A": 2.16}, "host_atoms_well_off_their_sites": 2, "over_the_lowest_form_eV": {"r²SCAN+rVV10": 1.01}}, {"form": "E", "atoms_between_sites": ["Mo", "Si", "Si"], "Mo_atom_farthest_off_a_site": {"neighbours_A": {"Si": [2.11, 2.11, 2.63, 2.63, 2.63, 2.63], "Mo": [2.48, 2.49]}, "next_atom_beyond_those_A": 3.16, "Voronoi_volume_A3": 12.2, "from_the_nearest_Mo_site_A": 2.25, "Bader_charge_e": -0.88}, "host_atoms_well_off_their_sites": 1, "over_the_lowest_form_eV": {"r²SCAN+rVV10": 1.37}}], "main_hops": [{"hop": 1, "between_forms": ["A", "A"], "atoms_that_move_A": [["Si", 1.44], ["Si", 1.44], ["Mo", 1.35]], "Si_at_the_top": {"neighbours_A": {"Mo": [2.27, 2.42, 2.42, 2.51], "Si": [2.34, 2.34, 2.54, 2.73]}, "next_atom_beyond_those_A": 3.19, "Voronoi_volume_A3": 12.4, "Bader_charge_e": 0.16}, "top_over_its_two_ends_eV": {"r²SCAN+rVV10": [0.81, 0.81]}, "top_over_the_lowest_form_eV": {"r²SCAN+rVV10": 0.81}}, {"hop": 2, "between_forms": ["A", "A"], "atoms_that_move_A": [["Si", 1.93], ["Mo", 1.31]], "Si_at_the_top": {"neighbours_A": {"Mo": [2.12, 2.16], "Si": [2.24]}, "next_atom_beyond_those_A": 2.53, "Voronoi_volume_A3": 11.7, "Bader_charge_e": 0.57}, "top_over_its_two_ends_eV": {"r²SCAN+rVV10": [1.38, 1.38]}, "top_over_the_lowest_form_eV": {"r²SCAN+rVV10": 1.38}}], "lowest_route_in_any_direction": {"hops_in_a_repeat": 3, "repeat_A": 3.2, "highest_hop": 2, "migration_barrier_eV": {"r²SCAN+rVV10": 1.38, "rev-vdW-DF2": 1.26, "RPBE+D4": 1.33}}}], "at_the_interface": [{"defect": "the Mo interstitial", "searched": {"PET-MAD": {"starts": 340, "forms": 57, "paths": 823}, "r²SCAN+rVV10": {"forms": 11, "paths": 5, "further_tops_looked_at": 29}}, "forms": [{"form": "A", "atoms_between_sites": ["Mo"], "Mo_atom_farthest_off_a_site": {"height_A": -0.0, "neighbours_A": {"Si": [2.33, 2.62, 2.91], "C": [2.35, 2.36, 2.36, 2.37, 2.38, 2.38], "Mo": [2.48]}, "next_atom_beyond_those_A": 3.4, "Voronoi_volume_A3": 13.9, "from_the_nearest_Mo_site_A": 2.39, "Bader_charge_e": 0.47}, "host_atoms_well_off_their_sites": 1, "over_the_lowest_form_eV": {"r²SCAN+rVV10": 0.0}}, {"form": "B", "atoms_between_sites": ["Mo"], "Mo_atom_farthest_off_a_site": {"height_A": 0.01, "neighbours_A": {"C": [2.3, 2.31, 2.37, 2.38, 2.45, 2.46], "Si": [2.35, 2.42], "Mo": [2.48]}, "next_atom_beyond_those_A": 3.25, "Voronoi_volume_A3": 13.9, "from_the_nearest_Mo_site_A": 2.5, "Bader_charge_e": 0.42}, "host_atoms_well_off_their_sites": 1, "over_the_lowest_form_eV": {"r²SCAN+rVV10": 0.09}}, {"form": "C", "atoms_between_sites": ["Mo"], "Mo_atom_farthest_off_a_site": {"height_A": -0.0, "neighbours_A": {"C": [2.28, 2.32, 2.36, 2.41, 2.47, 2.49], "Si": [2.33, 2.45], "Mo": [2.5]}, "next_atom_beyond_those_A": 3.23, "Voronoi_volume_A3": 14.0, "from_the_nearest_Mo_site_A": 2.54, "Bader_charge_e": 0.41}, "host_atoms_well_off_their_sites": 1, "over_the_lowest_form_eV": {"r²SCAN+rVV10": 0.13}}, {"form": "D", "atoms_between_sites": ["Mo"], "Mo_atom_farthest_off_a_site": {"height_A": 0.01, "neighbours_A": {"C": [2.31, 2.32, 2.37, 2.39, 2.43, 2.43], "Si": [2.37, 2.49], "Mo": [2.41]}, "next_atom_beyond_those_A": 3.13, "Voronoi_volume_A3": 13.9, "from_the_nearest_Mo_site_A": 2.25, "Bader_charge_e": 0.49}, "host_atoms_well_off_their_sites": 1, "over_the_lowest_form_eV": {"r²SCAN+rVV10": 0.19}}, {"form": "E", "atoms_between_sites": ["Mo"], "Mo_atom_farthest_off_a_site": {"height_A": -0.0, "neighbours_A": {"C": [2.3, 2.33, 2.36, 2.38, 2.43, 2.44], "Si": [2.32, 2.64, 2.95], "Mo": [2.5]}, "next_atom_beyond_those_A": 3.32, "Voronoi_volume_A3": 14.2, "from_the_nearest_Mo_site_A": 2.47, "Bader_charge_e": 0.45}, "host_atoms_well_off_their_sites": 1, "over_the_lowest_form_eV": {"r²SCAN+rVV10": 0.25}}, {"form": "F", "atoms_between_sites": ["Mo"], "Mo_atom_farthest_off_a_site": {"height_A": -0.02, "neighbours_A": {"C": [2.27, 2.31, 2.32, 2.41, 2.44, 2.49], "Si": [2.29, 2.68, 2.91], "Mo": [2.63]}, "next_atom_beyond_those_A": 3.26, "Voronoi_volume_A3": 14.2, "from_the_nearest_Mo_site_A": 2.74, "Bader_charge_e": 0.42}, "host_atoms_well_off_their_sites": 1, "over_the_lowest_form_eV": {"r²SCAN+rVV10": 0.25}}, {"form": "G", "atoms_between_sites": ["Mo"], "Mo_atom_farthest_off_a_site": {"height_A": -0.02, "neighbours_A": {"C": [2.27, 2.31, 2.32, 2.41, 2.45, 2.49], "Si": [2.29, 2.69, 2.9], "Mo": [2.63]}, "next_atom_beyond_those_A": 3.26, "Voronoi_volume_A3": 14.2, "from_the_nearest_Mo_site_A": 2.75, "Bader_charge_e": 0.42}, "host_atoms_well_off_their_sites": 1, "over_the_lowest_form_eV": {"r²SCAN+rVV10": 0.27}}, {"form": "H", "atoms_between_sites": ["Mo"], "Mo_atom_farthest_off_a_site": {"height_A": -0.02, "neighbours_A": {"C": [2.3, 2.33, 2.33, 2.4, 2.42, 2.47], "Si": [2.3, 2.69, 2.9], "Mo": [2.57]}, "next_atom_beyond_those_A": 3.28, "Voronoi_volume_A3": 14.2, "from_the_nearest_Mo_site_A": 2.63, "Bader_charge_e": 0.44}, "host_atoms_well_off_their_sites": 1, "over_the_lowest_form_eV": {"r²SCAN+rVV10": 0.28}}, {"form": "I", "atoms_between_sites": ["Mo"], "Mo_atom_farthest_off_a_site": {"height_A": 0.01, "neighbours_A": {"Si": [2.26, 2.73, 2.96], "C": [2.31, 2.33, 2.33, 2.36, 2.38, 2.39], "Mo": [2.57]}, "next_atom_beyond_those_A": 3.36, "Voronoi_volume_A3": 14.2, "from_the_nearest_Mo_site_A": 2.56, "Bader_charge_e": 0.45}, "host_atoms_well_off_their_sites": 1, "over_the_lowest_form_eV": {"r²SCAN+rVV10": 0.32}}, {"form": "J", "atoms_between_sites": ["Mo"], "Mo_atom_farthest_off_a_site": {"height_A": 0.0, "neighbours_A": {"Si": [2.31, 2.75, 2.84], "C": [2.33, 2.35, 2.37, 2.37, 2.41, 2.42], "Mo": [2.42]}, "next_atom_beyond_those_A": 3.34, "Voronoi_volume_A3": 14.1, "from_the_nearest_Mo_site_A": 2.26, "Bader_charge_e": 0.52}, "host_atoms_well_off_their_sites": 1, "over_the_lowest_form_eV": {"r²SCAN+rVV10": 0.4}}, {"form": "K", "atoms_between_sites": ["Mo"], "Mo_atom_farthest_off_a_site": {"height_A": -0.08, "neighbours_A": {"C": [2.19, 2.38, 2.53, 2.65], "Si": [2.31, 2.35], "Mo": [2.46]}, "next_atom_beyond_those_A": 2.97, "Voronoi_volume_A3": 15.3, "from_the_nearest_Mo_site_A": 2.41, "Bader_charge_e": 0.18}, "host_atoms_well_off_their_sites": 1, "over_the_lowest_form_eV": {"r²SCAN+rVV10": 0.94}}], "main_hops": [{"hop": 1, "between_forms": ["F", "H"], "atoms_that_move_A": [["Mo", 2.29], ["Si", 0.81], ["Si", 0.81]], "Mo_at_the_top": {"height_A": -0.11, "neighbours_A": {"C": [2.22, 2.31, 2.63, 2.76], "Si": [2.31, 2.37], "Mo": [2.44]}, "next_atom_beyond_those_A": 2.83, "Voronoi_volume_A3": 15.2, "Bader_charge_e": 0.19}, "top_over_its_two_ends_eV": {"r²SCAN+rVV10": [0.74, 0.71]}, "top_over_the_lowest_form_eV": {"r²SCAN+rVV10": 0.99}}, {"hop": 2, "between_forms": ["F", "I"], "atoms_that_move_A": [["Mo", 2.7]], "Mo_at_the_top": {"height_A": -0.13, "neighbours_A": {"C": [2.2, 2.38, 2.6, 2.65], "Si": [2.29, 2.46], "Mo": [2.43]}, "next_atom_beyond_those_A": 3.0, "Voronoi_volume_A3": 15.4, "Bader_charge_e": 0.22}, "top_over_its_two_ends_eV": {"r²SCAN+rVV10": [0.74, 0.68]}, "top_over_the_lowest_form_eV": {"r²SCAN+rVV10": 1.0}}, {"hop": 3, "between_forms": ["J", "H"], "atoms_that_move_A": [["Mo", 2.72]], "Mo_at_the_top": {"height_A": -0.15, "neighbours_A": {"C": [2.26, 2.29, 2.69, 2.75], "Si": [2.3, 2.62, 2.8], "Mo": [2.39]}, "next_atom_beyond_those_A": 2.89, "Voronoi_volume_A3": 15.5, "Bader_charge_e": 0.3}, "top_over_its_two_ends_eV": {"r²SCAN+rVV10": [0.65, 0.77]}, "top_over_the_lowest_form_eV": {"r²SCAN+rVV10": 1.05}}, {"hop": 4, "between_forms": ["J", "K"], "atoms_that_move_A": [["Mo", 1.65]], "Mo_at_the_top": {"height_A": -0.11, "neighbours_A": {"C": [2.22, 2.32], "Si": [2.29, 2.3]}, "next_atom_beyond_those_A": 2.66, "Voronoi_volume_A3": 15.4, "Bader_charge_e": 0.05}, "top_over_its_two_ends_eV": {"r²SCAN+rVV10": [0.72, 0.18]}, "top_over_the_lowest_form_eV": {"r²SCAN+rVV10": 1.12}}], "lowest_route_along_[-111]": {"hops_in_a_repeat": 5, "repeat_A": {"[-111]": 4.53, "the normal to [-111]": 7.82}, "highest_hop": 4, "migration_barrier_eV": {"r²SCAN+rVV10": 1.12, "rev-vdW-DF2": 1.09, "RPBE+D4": 0.89}}, "lowest_route_along_the_normal_to_[-111]": {"hops_in_a_repeat": 5, "repeat_A": {"[-111]": 4.53, "the normal to [-111]": 7.82}, "highest_hop": 4, "migration_barrier_eV": {"r²SCAN+rVV10": 1.12, "rev-vdW-DF2": 1.09, "RPBE+D4": 0.89}}}], "result": {"in the perfect crystal": {"migration_barrier_eV": {"r²SCAN+rVV10": 1.38, "rev-vdW-DF2": 1.26, "RPBE+D4": 1.33}}, "along [-111]": {"migration_barrier_eV": {"r²SCAN+rVV10": 1.12, "rev-vdW-DF2": 1.09, "RPBE+D4": 0.89}}, "along the normal to [-111]": {"migration_barrier_eV": {"r²SCAN+rVV10": 1.12, "rev-vdW-DF2": 1.09, "RPBE+D4": 0.89}}, "segregation_energy_eV_negative_if_bound": {"r²SCAN+rVV10": -6.76, "rev-vdW-DF2": -6.25, "RPBE+D4": -6.51}, "easiest_top_over_the_lowest_state_in_the_perfect_crystal_eV": {"r²SCAN+rVV10": -5.64, "rev-vdW-DF2": -5.16, "RPBE+D4": -5.63}, "easiest_direction_less_the_perfect_crystal_eV": {"r²SCAN+rVV10": -0.26, "rev-vdW-DF2": -0.17, "RPBE+D4": -0.45}, "agreement": "The methods agree on the sign. In r²SCAN+rVV10, rev-vdW-DF2 and RPBE+D4 the migration barrier is lower along the interface. They span 0.28 eV, or 62% of the largest.", "with_the_segregation_energy_counted": {"about": "That difference plus the segregation energy is the change in the activation energy of the flux that this defect carries, while it's dilute and in equilibrium with the perfect crystal. A strongly bound one soon fills its sites, and then gains less. Another defect may carry more.", "easiest_direction_less_the_perfect_crystal_eV": {"r²SCAN+rVV10": -7.03, "rev-vdW-DF2": -6.42, "RPBE+D4": -6.96}, "agreement": "The methods agree on the sign. In r²SCAN+rVV10, rev-vdW-DF2 and RPBE+D4 that flux has a lower activation energy along the interface. They span 0.61 eV, or 9% of the largest."}, "log10_rates": {"about": "The common logarithm of (kT/h) exp(−E/kT), per second, with that migration barrier as E. The prefactor is assumed, and entropies and correlation are left out, so it may be off by a few powers of ten. It's for a defect that is already there.", "at_100_C": {"easiest direction": {"r²SCAN+rVV10": -2.2, "rev-vdW-DF2": -1.8, "RPBE+D4": 0.9, "spread": 3.1}, "perfect crystal": {"r²SCAN+rVV10": -5.7, "rev-vdW-DF2": -4.1, "RPBE+D4": -5.1, "spread": 1.6}}, "at_400_C": {"easiest direction": {"r²SCAN+rVV10": 4.8, "rev-vdW-DF2": 5.0, "RPBE+D4": 6.5, "spread": 1.7}, "perfect crystal": {"r²SCAN+rVV10": 2.8, "rev-vdW-DF2": 3.7, "RPBE+D4": 3.2, "spread": 0.9}}}}, "structures": {"of": "the Mo interstitial, at the interface, relaxed in r²SCAN+rVV10", "cell_A": [[9.0194, 0.0, 0.0], [4.4882, 7.8234, 0.0], [0.1431, -0.2157, 21.3268]], "interface_at_z_A": 10.66, "symbols": "Si Si Si Si Si Si Si Si C C C C C C C C C C C C C C C C C C C C C C C C C C Mo Mo Mo Mo Si Si Si Si Si Si Si Si Si Si Si Si Si Si Si Si Si Si Si Si Si Si Si Si Si Si Si Si Si Si Si Si Si Si Si Si Si Si Si Si C C C C C C C C C C C C C C C C C C C C C C C C C C Mo Mo Mo Mo Mo Mo Mo Mo Mo Mo Mo Mo Mo Mo Mo Mo Mo Mo Mo Mo Mo", "lowest_form_A": [[2.82, 0.32, 19.05], [9.53, 1.59, 19.06], [7.34, 0.31, 19.06], [5.02, 1.59, 19.06], [5.07, 4.23, 19.06], [11.77, 5.51, 19.04], [9.58, 4.23, 19.07], [7.26, 5.5, 19.06], [2.66, 0.58, 15.69], [3.69, 1.58, 15.7], [3.34, 2.98, 15.72], [4.38, 3.99, 15.7], [4.03, 5.39, 15.7], [5.07, 6.4, 15.72], [5.08, 1.18, 15.7], [6.12, 2.18, 15.69], [5.77, 3.59, 15.69], [6.81, 4.59, 15.68], [6.46, 5.99, 15.69], [7.5, 7.0, 15.69], [7.51, 1.78, 15.69], [8.55, 2.78, 15.69], [8.2, 4.19, 15.68], [9.24, 5.19, 15.68], [8.88, 6.6, 15.71], [9.92, 7.6, 15.71], [9.94, 2.38, 15.69], [10.97, 3.39, 15.7], [10.62, 4.79, 15.68], [11.66, 5.79, 15.69], [11.31, 7.2, 15.7], [7.86, 0.38, 15.69], [0.23, -0.02, 15.7], [1.27, 0.98, 15.69], [5.04, 6.82, 19.1], [9.53, 6.83, 19.11], [2.79, 2.92, 19.11], [7.3, 2.9, 19.11], [8.43, 6.18, 21.27], [6.14, 7.46, 21.27], [3.92, 6.17, 21.27], [10.65, 7.46, 21.27], [6.19, 2.26, 21.27], [3.9, 3.55, 21.27], [1.68, 2.26, 21.27], [8.41, 3.55, 21.27], [9.42, 4.42, 2.22], [7.14, 5.72, 2.22], [4.9, 4.42, 2.22], [11.66, 5.72, 2.21], [7.17, 0.51, 2.22], [4.9, 1.81, 2.21], [2.66, 0.51, 2.22], [9.41, 1.81, 2.21], [1.54, 2.46, 4.47], [8.28, 3.76, 4.46], [6.04, 2.46, 4.46], [3.76, 3.76, 4.48], [3.77, 6.37, 4.47], [10.52, 7.67, 4.46], [8.28, 6.38, 4.46], [6.01, 7.67, 4.47], [2.68, 0.51, 6.74], [9.42, 1.79, 6.75], [7.17, 0.49, 6.69], [4.91, 1.8, 6.74], [4.91, 4.41, 6.75], [11.65, 5.7, 6.77], [9.46, 4.42, 6.69], [7.13, 5.72, 6.72], [8.31, 6.48, 8.99], [6.04, 7.65, 8.94], [12.81, 6.39, 8.96], [10.55, 7.64, 8.92], [6.14, 2.48, 9.06], [3.77, 3.73, 9.03], [1.62, 2.42, 9.13], [8.21, 4.07, 8.73], [2.7, 0.58, 12.46], [4.09, 0.18, 12.44], [3.39, 2.98, 12.48], [4.77, 2.59, 12.48], [4.07, 5.39, 12.47], [5.46, 4.99, 12.48], [5.12, 1.18, 12.46], [6.5, 0.77, 12.48], [5.8, 3.59, 12.5], [7.19, 3.19, 12.54], [6.5, 6.0, 12.47], [7.88, 5.61, 12.49], [7.54, 1.77, 12.53], [8.94, 1.36, 12.51], [8.23, 4.21, 12.54], [9.63, 3.8, 12.52], [8.92, 6.6, 12.47], [10.31, 6.2, 12.46], [9.99, 2.38, 12.5], [2.36, 1.98, 12.48], [10.67, 4.8, 12.46], [3.04, 4.39, 12.46], [11.35, 7.2, 12.46], [12.74, 6.79, 12.47], [0.27, -0.04, 12.48], [6.14, 7.4, 12.46], [6.17, 4.86, 21.3], [10.68, 4.86, 21.3], [3.92, 0.95, 21.3], [8.43, 0.95, 21.3], [7.16, 3.12, 2.21], [2.65, 3.12, 2.21], [9.4, 7.03, 2.21], [4.89, 7.03, 2.21], [8.29, 1.16, 4.46], [3.78, 1.16, 4.46], [10.54, 5.06, 4.46], [6.02, 5.06, 4.46], [4.89, 7.01, 6.68], [9.41, 7.01, 6.68], [2.65, 3.11, 6.74], [7.16, 3.09, 6.69], [6.0, 5.1, 8.89], [10.48, 5.07, 8.95], [3.83, 1.15, 8.88], [8.33, 1.11, 8.88], [8.55, 2.82, 10.66]], "top_of_the_easiest_route_A": [[2.82, 0.32, 19.05], [9.53, 1.59, 19.06], [7.34, 0.31, 19.06], [5.02, 1.59, 19.06], [5.07, 4.23, 19.06], [11.77, 5.51, 19.04], [9.58, 4.23, 19.07], [7.26, 5.5, 19.06], [2.66, 0.58, 15.69], [3.69, 1.58, 15.7], [3.34, 2.98, 15.72], [4.38, 3.99, 15.7], [4.03, 5.39, 15.7], [5.07, 6.4, 15.72], [5.08, 1.18, 15.7], [6.12, 2.18, 15.69], [5.77, 3.59, 15.69], [6.81, 4.59, 15.68], [6.46, 5.99, 15.69], [7.5, 7.0, 15.69], [7.51, 1.78, 15.69], [8.55, 2.78, 15.69], [8.2, 4.19, 15.68], [9.24, 5.19, 15.68], [8.88, 6.6, 15.71], [9.92, 7.6, 15.71], [9.94, 2.38, 15.69], [10.97, 3.39, 15.7], [10.62, 4.79, 15.68], [11.66, 5.79, 15.69], [11.31, 7.2, 15.7], [7.86, 0.38, 15.69], [0.23, -0.02, 15.7], [1.27, 0.98, 15.69], [5.04, 6.82, 19.1], [9.53, 6.83, 19.11], [2.79, 2.92, 19.11], [7.3, 2.9, 19.11], [8.43, 6.18, 21.26], [6.15, 7.46, 21.26], [3.92, 6.18, 21.26], [10.66, 7.46, 21.26], [6.19, 2.26, 21.26], [3.9, 3.55, 21.26], [1.68, 2.26, 21.26], [8.41, 3.55, 21.26], [9.42, 4.43, 2.2], [7.15, 5.72, 2.2], [4.91, 4.43, 2.2], [11.66, 5.72, 2.2], [7.17, 0.52, 2.2], [4.9, 1.81, 2.2], [2.66, 0.52, 2.2], [9.41, 1.81, 2.2], [1.53, 2.47, 4.44], [8.28, 3.77, 4.45], [6.04, 2.47, 4.44], [3.77, 3.76, 4.45], [3.78, 6.38, 4.45], [10.52, 7.67, 4.45], [8.29, 6.38, 4.45], [6.01, 7.68, 4.44], [2.67, 0.5, 6.7], [9.42, 1.82, 6.7], [7.18, 0.52, 6.7], [4.91, 1.79, 6.7], [4.92, 4.43, 6.71], [11.65, 5.71, 6.72], [9.43, 4.43, 6.71], [7.14, 5.71, 6.72], [8.32, 6.31, 8.94], [6.02, 7.7, 8.96], [12.78, 6.63, 8.89], [10.49, 7.68, 8.94], [6.1, 2.45, 8.94], [3.84, 3.5, 8.85], [1.54, 2.45, 8.95], [8.26, 3.82, 8.95], [2.66, 0.57, 12.5], [4.04, 0.17, 12.5], [3.34, 2.97, 12.58], [4.74, 2.57, 12.57], [4.04, 5.39, 12.71], [5.43, 4.98, 12.58], [5.08, 1.18, 12.52], [6.47, 0.77, 12.52], [5.78, 3.57, 12.56], [7.16, 3.18, 12.51], [6.46, 6.0, 12.53], [7.85, 5.59, 12.5], [7.51, 1.78, 12.49], [8.9, 1.38, 12.49], [8.2, 4.18, 12.5], [9.58, 3.78, 12.51], [8.88, 6.59, 12.52], [10.26, 6.2, 12.57], [9.94, 2.38, 12.5], [2.31, 1.98, 12.52], [10.61, 4.79, 12.56], [2.99, 4.38, 12.66], [11.3, 7.2, 12.58], [12.7, 6.81, 12.6], [0.23, -0.02, 12.54], [6.11, 7.4, 12.52], [6.17, 4.86, 21.3], [10.68, 4.86, 21.3], [3.92, 0.96, 21.3], [8.43, 0.95, 21.3], [7.16, 3.12, 2.2], [2.65, 3.12, 2.19], [9.4, 7.03, 2.2], [4.89, 7.03, 2.2], [8.29, 1.16, 4.44], [3.78, 1.16, 4.44], [10.54, 5.07, 4.44], [6.03, 5.07, 4.44], [4.9, 7.03, 6.67], [9.4, 7.02, 6.67], [2.65, 3.11, 6.67], [7.17, 3.12, 6.67], [5.96, 5.05, 8.91], [10.62, 5.08, 8.91], [3.79, 1.07, 8.83], [8.3, 1.24, 8.84], [3.71, 5.03, 10.55]]}, "notes_on_the_results": {"doubts": ["For the Mo interstitial, at the interface: in RPBE+D4, the program warns that its dispersion energy at its highest point along [-111] may not compare with other structures'.", "For the Mo interstitial, at the interface: in RPBE+D4, the program warns that its dispersion energy at its highest point along the normal to [-111] may not compare with other structures'."]}, "run_times": ["r²SCAN+rVV10 stresses of the perfect crystal, for its lattice, in the DFT code (3 atoms): 45 s on 16 vCPUs (AMD EPYC).", "search for forms and paths on the learned potential PET-MAD (125 atoms): 6,083 s on 16 vCPUs (AMD EPYC).", "r²SCAN+rVV10 relaxations of forms, paths and saddles in the DFT code, 35 runs (82 to 125 atoms): 143 to 2,282 s each on 8 vCPUs (AMD EPYC, AMD EPYC 9755, Intel Xeon).", "search for forms and paths on the learned potential PET-MAD, 15 runs (82 to 125 atoms): 2 to 1,943 s each on 8 vCPUs (AMD EPYC, Intel Xeon).", "r²SCAN+rVV10 single point, with a search for lower electronic states, in the DFT code, 24 runs (81 to 125 atoms): 287 to 1,449 s each on 8 vCPUs (AMD EPYC, AMD EPYC 9755, Intel Xeon).", "rev-vdW-DF2 stresses of the perfect crystal, for its lattice, in the DFT code (3 atoms): 36 s on 16 vCPUs (Intel Xeon).", "rev-vdW-DF2 single point, with a search for lower electronic states, in the DFT code, 8 runs (81 to 125 atoms): 104 to 889 s each on 8 vCPUs (AMD EPYC, Intel Xeon).", "RPBE+D4 stresses of the perfect crystal, for its lattice, in the DFT code (3 atoms): 41 s on 16 vCPUs (AMD EPYC).", "RPBE+D4 single point, with a search for lower electronic states, in the DFT code, 6 runs (81 to 125 atoms): 196 to 651 s each on 8 vCPUs (AMD EPYC, Intel Xeon).", "r²SCAN relaxation (82 atoms): 52 s on 8 vCPUs (AMD EPYC).", "r²SCAN single point, with a search for lower electronic states, in the DFT code, 2 runs (81 to 82 atoms): 231 to 238 s each on 8 vCPUs (AMD EPYC).", "PBEsol stresses of the perfect crystal, for its lattice, in the DFT code (3 atoms): 20 s on 16 vCPUs (AMD EPYC).", "PBEsol single point, with a search for lower electronic states, in the DFT code, 2 runs (81 to 82 atoms): 78 to 85 s each on 8 vCPUs (AMD EPYC).", "RPBE stresses of the perfect crystal, for its lattice, in the DFT code (3 atoms): 19 s on 16 vCPUs (AMD EPYC).", "RPBE single point, with a search for lower electronic states, in the DFT code, 2 runs (81 to 82 atoms): 89 to 99 s each on 8 vCPUs (AMD EPYC).", "r²SCAN relaxation (433 atoms): 21 s on one H100.", "r²SCAN single point, with a search for lower electronic states, in the DFT code, 2 runs (432 to 433 atoms): 69 to 97 s each on one H100.", "PBEsol single point, with a search for lower electronic states, in the DFT code, 2 runs (432 to 433 atoms): 19 to 35 s each on one H100.", "RPBE single point, with a search for lower electronic states, in the DFT code, 2 runs (432 to 433 atoms): 30 to 32 s each on one H100.", "rev-vdW-DF2 single point, with a search for lower electronic states, in the DFT code, 2 runs (432 to 433 atoms): 34 to 39 s each on one H100."]}